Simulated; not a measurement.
{"property": "local vibrational modes of a defect", "host": "silicon", "formula": "Si", "defect": "In on a site of Si paired with an interstitial H", "symbol": "In_Si–H_i", "charge": "0", "space_group_of_the_host": "Fd-3m", "series": ["Local modes of an interstitial H paired with another defect, in silicon", "Local modes of In_Si–H_i in silicon, by charge", "Local modes of In_Si–H_i(0) across hosts"], "method": "Every value is calculated by DFT, and not measured, in the plane-wave PAW program VASP 6.6.1, and is in the meta-GGA r²SCAN unless it's under another method's name. The cell has 216 sites, on the lattice of r²SCAN in our DFT code, with one mean-value k-point, a cutoff of 500 eV and the PAW files H_GW, In_d and Si. Each run began with a rough one in PBEsol. The form and spin that it starts from were the lowest at this charge in HSE06, in a search of many sites, shapes and spins in our DFT code, on an earlier build, in which this charge is stable for some Fermi levels. That leaves out states whose carrier spreads into the host's bands. Such a search misses a lower form in about 4% of cases. r²SCAN relaxed that start, and moved the light atom (H#1) by ±0.02 Å along three axes. The other force constants began as the perfect supercell's in r²SCAN, with guessed springs for new bonds. Those that a local mode needs were then calculated, by further moves along it, until at least 95% of it lay along calculated moves. That analysis is by our own code. To compare methods, r²SCAN, the screened hybrid HSE06 and the GGAs PBEsol and RPBE were each set to relax the defect in a cell of 64 sites with one k-point, and to move it there along the highest of those modes, up to three (only the highest of a degenerate set), allowing for a small change in their shape. All keep that one lattice. Each method's own would change its values. A stretch's anharmonic levels solve Schrödinger's equation on r²SCAN's curve along that mode alone. That leaves out its coupling to bends, rotation and the neighbours' own motion, which matters most for H between two atoms or in a strong hydrogen bond. There is no dispersion term, spin–orbit coupling, temperature or zero-point expansion of the lattice.", "lab_check": "For modes of H, r²SCAN passed a check against 43 measured lines, mostly stretches, in Si, Ge, III–V and II–VI compounds and oxides. Taking the anharmonic fundamental where one is given, it was 3.3% off on average and 12% at worst, and its changes between defects in one host were 15% off, with the right sign in all 61 that were over 3%. Ten of those stretches have only a harmonic value, which was 5% too high on average. With the same anharmonic shifts, HSE06 was about 4% off (mostly too high), PBEsol 6% (mostly too low) and RPBE 3%. Over both H and heavier atoms, 45 isotope shifts were 4.6% off. Most of the measured lines were read in abstracts, reviews and tables, and no mode in a gap of the host's bands was among them.", "known_error": "In four defects in silicon, a 2×2×2 k-mesh changed the local modes in this cell by at most 1.3%. But it changed the two of H beside Pt by 6% and 25%, and H beside Ag didn't converge on it, so a defect with a deep level and a soft bond can be much further off. Harder PAW files at 950 eV changed 115 defects' modes by 0.5% on average and 7% at most. Moving every atom changed three defects' by at most 0.2%. A mode near a band's edge can count as local in one cell and not in another, and one can be missed if it's weakly localised, above all in a gap, or if it lies mostly on a displaced neighbour. Under 1,000 cm⁻¹ HSE06's values, which come from its forces, are now and then rough. ", "definitions": "A local mode here lies outside the perfect crystal's phonon bands (over 1% above their top, or in a gap and 2.5% clear of them), and has at least 30% of its kinetic energy on the light atoms and their neighbours. The defect's other atoms may have modes of their own, which are given apart, and only where they were calculated and lie over 2% above the bands. The point group is that of the atoms within about 3 Å of the defect, to 0.05 Å. Modes that it makes degenerate are given as one, at their mean, since the cell's shape and its k-points can split them, and can lower the point group too. Wavenumbers are harmonic unless they're called anharmonic, and are for each element's commonest isotope. Whether a mode shows in infrared absorption or Raman scattering isn't calculated. A light atom's force constants and own wavenumbers are with every other atom held, along its three principal axes, and aren't lines of a spectrum. Its quartiles are those of the wavenumbers among which its kinetic energy along that axis is shared once all atoms move. Inside the host's bands these are rough, since they rest mostly on the perfect crystal's force constants, and are no sharp lines. A small v is a vacancy.", "structure_in_r²SCAN": {"shape": "One In lies 0.51 Å from a 4-fold site of Si, with 1 H at 1.88 Å and 3 Si at 2.48 to 2.51 Å. One H lies between the sites, with 1 Si at 1.49 Å. Those two atoms are 1.88 Å apart.", "point_group": "C1, but within 0.15 Å of Cs", "atoms_Å": {"H#1": "0.000 0.000 0.000", "Si#2": "0.496 -1.028 -0.960", "In#3": "-1.450 0.804 0.889"}, "largest_force_left_eV/Å": 0.009}, "electrons_in_r²SCAN": {"net_spin_μB": 0, "least_gap_within_one_spin_at_the_k_point_eV": 1.07, "energies_of_other_net_spins_above_it_unrelaxed_with_64_sites_and_one_k_point_eV": {"2 μB": 1.17}}, "top_of_the_host's_phonon_bands_in_r²SCAN": "519 cm⁻¹, from the force constants of a perfect cell of 216 sites.", "local_modes": [{"r²SCAN_wavenumber_cm⁻¹": 2268, "degeneracy": 1, "lies": "337% above the host's phonon bands", "motion": "It mainly stretches Si#2–H#1.", "shares_of_its_kinetic_energy": {"H#1": 0.98}, "moves_for_a_longest_of_1": {"H#1": "-0.47 0.64 0.61"}, "changes_of_bonds_with_those_moves": {"H#1–Si#2": 1.01, "H#1–In#3": -0.93}, "direction_of_H#1's_move": "7° from a ⟨111⟩ direction", "isotopes_in_r²SCAN": [{"change": "D in place of H at H#1", "wavenumber_cm⁻¹": 1621, "shift_cm⁻¹": -647.6, "ratio_of_H's_to_D's": 1.4}], "anharmonic_in_r²SCAN": {"fundamental_cm⁻¹": "not given, as the stretch pulls on the neighbours too hard for one coordinate to describe it, which makes its harmonic value rough too", "change_in_Si#2–H#1_in_Å_and_energy_in_eV": ["-0.311 1.383", "-0.155 0.275", "0.000 0.000", "0.155 0.200", "0.311 0.736", "0.466 1.623"]}, "by_method_with_64_sites_and_one_k_point_cm⁻¹": {"r²SCAN": 2264, "HSE06": 2278, "PBEsol": 2049, "RPBE": 2171}, "methods'_range_as_%_of_their_mean": 10.5}, {"r²SCAN_wavenumber_cm⁻¹": 673, "degeneracy": 1, "lies": "30% above the host's phonon bands", "shares_of_its_kinetic_energy": {"H#1": 0.83, "Si#2": 0.12}, "moves_for_a_longest_of_1": {"H#1": "0.90 0.38 0.22", "Si#2": "0.00 -0.05 -0.05"}, "changes_of_bonds_with_those_moves": {"H#1–Si#2": 0.18, "H#1–In#3": 0.44}, "direction_of_H#1's_move": "25° from a ⟨110⟩ direction", "isotopes_in_r²SCAN": [{"change": "D in place of H at H#1", "no_value": "It then mixes with other modes, or no longer counts as local."}, {"change": "³⁰Si in place of ²⁸Si at Si#2", "wavenumber_cm⁻¹": 670, "shift_cm⁻¹": -2.7}], "note": "In a cell of 64 sites with one k-point it changed its shape, or by over 6%, so its value is less sure, and the methods aren't compared on it."}], "light_atoms_in_r²SCAN": [{"atom": "H#1", "neighbours_Å": {"Si#2": 1.492, "In#3": 1.881}, "angle_between_them_°": 149, "principal_axes": [{"axis": "-0.48 0.63 0.61", "force_constant_eV/Å²": 18.7, "own_wavenumber_cm⁻¹": 2246, "quartiles_cm⁻¹": [2270, 2270, 2270]}, {"axis": "0.87 0.42 0.25", "force_constant_eV/Å²": 1.45, "own_wavenumber_cm⁻¹": 626, "quartiles_cm⁻¹": [670, 670, 670]}, {"axis": "0.10 -0.65 0.75", "force_constant_eV/Å²": 0.36, "own_wavenumber_cm⁻¹": 310, "quartiles_cm⁻¹": [280, 320, 350]}], "harmonic_zero_point_energy_saved_by_D_meV": 56}], "bonds_by_method_with_64_sites_and_one_k_point_Å": {"H#1–Si#2": {"r²SCAN": 1.489, "HSE06": 1.49, "PBEsol": 1.523, "RPBE": 1.502}}, "host_crystal": {"primitive_cell_Å": ["0.0000 2.7221 -2.7221", "-2.7221 -2.7221 0.0000", "0.0000 2.7221 2.7221"], "supercell_matrices": {"216 sites": [[-3, -6, -3], [-3, 0, 3], [-3, 0, -3]], "64 sites": [[-2, -4, -2], [-2, 0, 2], [-2, 0, -2]]}}, "run_times": ["r²SCAN relaxation, force constants and local modes, in VASP, in the main cell (217 atoms): 4,182 s on 32 vCPUs (AMD EPYC).", "r²SCAN relaxation and displacements, in VASP, in the small cell (65 atoms): 414 s on 16 vCPUs (AMD EPYC).", "HSE06 relaxation and displacements, in VASP, in the small cell (65 atoms): 374 s on 16 vCPUs (AMD EPYC).", "PBEsol relaxation and displacements, in VASP, in the small cell (65 atoms): 195 s on 16 vCPUs (Intel Xeon).", "RPBE relaxation and displacements, in VASP, in the small cell (65 atoms): 138 s on 16 vCPUs (AMD EPYC).", "r²SCAN single point at another spin, in VASP, in the small cell (65 atoms): 92 s on 16 vCPUs (AMD EPYC)."]}